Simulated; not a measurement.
{"series": "Adsorption of the compounds SiX4 on TiN(111), with a full layer of O in the places of the next N, and H on one O in three", "what_changes": "the ligands", "about": "These values are gathered from the members' own records, and the series may have further members that aren't given here. A pair of members is compared in the methods that have both. The methods disagree on it if two put it in opposite orders, each by more than any stated margin, and it's otherwise too close to tell if one is within that margin. Signs are counted likewise. A percentage is null where the mean size is within the margin. Agreement between methods doesn't show that they're right.", "quantities": [{"quantity": "adsorption energy, in eV", "methods_and_checks": ["Plane-wave PAW DFT, with one adsorbate in a periodic slab's cell. A learned potential proposed the poses, r²SCAN+rVV10 relaxed the best, and the other functionals took its lowest structure, which they relaxed again on metals and left as it was elsewhere, so another form may be lower in them. Each value is for the lowest structure found in which the adsorbate stays whole, counted from the clean slab and the free adsorbate, and is negative for binding. A member that reacted in every start, or in effect in its lowest structure, is missing. Reactions weren't searched for and no barrier was calculated, so a member with no remark on a lower product may be only metastable too. Members can also differ in their cell, as each one's coverage shows, and unlike surfaces in their slab's thickness and in how fully they're ended."], "members": [{"member": "SiH4", "note": "1.1 per nm²; no bond to the surface; its class is unchecked against measurements", "r²SCAN+rVV10": -0.31, "rev-vdW-DF2": -0.29, "vdW-DF2": -0.32}, {"member": "SiF4", "note": "1.1 per nm²; hydrogen-bonded; its class is unchecked against measurements", "r²SCAN+rVV10": -0.57, "rev-vdW-DF2": -0.44, "vdW-DF2": -0.49}, {"member": "SiCl4", "note": "1.1 per nm²; no bond to the surface; its class is unchecked against measurements", "r²SCAN+rVV10": -0.52, "rev-vdW-DF2": -0.46, "vdW-DF2": -0.49}, {"member": "SiMe4", "note": "1.1 per nm²; no bond to the surface; its class is unchecked against measurements", "r²SCAN+rVV10": -0.53, "rev-vdW-DF2": -0.46, "vdW-DF2": -0.47}, {"member": "Si(OEt)4", "note": "0.6 per nm²; hydrogen-bonded; its class is unchecked against measurements", "r²SCAN+rVV10": -1.28, "rev-vdW-DF2": -1.13, "vdW-DF2": -1.11}], "agreement": {"margin": 0.05, "all methods": {"on_each_member's_sign": {"agree": 5, "disagree": 0}, "on_each_pair's_order": {"agree": 7, "disagree": 0, "too_close_to_tell": 3}}, "rev-vdW-DF2 against r²SCAN+rVV10": {"on_each_member's_sign": {"agree": 5, "disagree": 0}, "on_each_pair's_order": {"agree": 7, "disagree": 0, "too_close_to_tell": 3}, "mean_difference": 0.086, "mean_absolute_difference_as_percent_of_the_mean_size": 13.4, "mean_absolute_difference_in_changes_between_members_as_percent_of_their_mean_size": 16.6}, "vdW-DF2 against r²SCAN+rVV10": {"on_each_member's_sign": {"agree": 5, "disagree": 0}, "on_each_pair's_order": {"agree": 7, "disagree": 0, "too_close_to_tell": 3}, "mean_difference": 0.066, "mean_absolute_difference_as_percent_of_the_mean_size": 10.9, "mean_absolute_difference_in_changes_between_members_as_percent_of_their_mean_size": 20.6}}}]}